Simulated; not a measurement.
{"material": "P6/mmm HfB₂(10-11) on Pm-3m KHgF₃(110)", "family": "metals on semiconductors and insulators", "design": {"substrate": "KHgF3", "film": "HfB2", "fit": 1}, "method": "One abrupt interface between two stoichiometric slabs in vacuum, at 0 K, with the film strained to the substrate. Indices are on the axes of each space group's standard setting. Each crystal was relaxed beforehand in r²SCAN+rVV10 in VASP. The learned potential PET-MAD ranked its faces and endings, and with D3 chose the arrangement, and but for magnetic metals and some other magnets set the film's thinning and inner displacements and each slab's far face, which DFT holds as they are. r²SCAN+rVV10 in our DFT code (PAW, 480 eV, dipole correction) relaxed up to 6 Å on each side of the interface, and the same atoms of each slab alone, for up to three pairs of endings. The values are those of the pair with the highest work of separation less the cost of its two cuts, which is the potential's less what the bare slabs gain in DFT. Band edges are those of the unstrained bulk crystals in HSE06, plus any spin–orbit shift from r²SCAN in VASP, lined up by the atoms' potentials in each slab's middle, and followed to the interface along any field there.", "check_against_measurements": {"summary": "The barriers were compared with published measurements on 249 pairs, whatever face was measured and with a pair's two barriers related by its measured gap, and were 0.45 eV off for electrons and 0.53 for holes (root mean square), with the largest misses on wide gaps. Their differences between two substrates under one metal beat predicting none, though for electrons only narrowly without the gaps of over 5 eV, but those between two metals on one substrate didn't: they were 0.44 eV off against 0.38, though 70% of those measured at 0.2 eV or more had the right sign. The works were compared with those of 62 pairs, mostly from liquid drops on ceramics or glass and then raised by 28% (the median by which the solid metals' calculated surface energies exceed their liquids' measured surface tensions), and were 0.76 J/m² too high on average, most of all on nitrides, SiC and diamond, and their differences were worse than predicting none (1.04 against 0.54 J/m²). The dipole is unchecked. Where two metals' barriers were calculated to differ by 0.65 eV or more, the measured difference was typically a third of that, so a ranking of metals is the calculation's, and may not hold in real contacts. The 25 electron barriers that were calculated at 0.6 eV or less, with 1.5 eV or more for holes, were 0.5 eV too low on average. About a fifth of the library was added after this comparison: most of its magnets, ordered alloys and semimetals, every crystal of over 24 atoms, and those with Pr, Nd or a noble gas. Eleven electron barriers with those metals, seven of them Cr's, were then 0.77 eV off, or 0.43 without Cr on BN, which was 2.2 eV too low. Three more were stopped unfinished.", "properties": {"electron barrier": {"bar": "missed, with an error in a change of substrate of 0.63 eV, against a bar of 0.40 and 1.31 for predicting no change", "least_change_taken_as_resolved": "0.65 eV"}, "hole barrier": {"bar": "missed, with an error in a change of substrate of 0.80 eV, against a bar of 0.40 and 1.71 for predicting no change", "least_change_taken_as_resolved": "0.8 eV"}}, "failed": {"a barrier's change between two metals on one substrate": "an error of 0.44 eV, against a bar of 0.40 and 0.38 for predicting no change", "work of separation": "an error in a change of 1.04 J/m², against a bar of 0.45 and 0.54 for predicting no change"}}, "known_limit": "Against measurements of liquid metals on crystals with a gap, this method's works of separation did worse than predicting no change. They are those of ideal, clean faces, and can be many times the measured ones, above all on diamond, SiC and nitrides.", "warnings": ["Nothing tests how far the two crystals would react in time, or whether this interface could be grown. Other faces, endings or oxygen contents can give very different values."], "caution": "Some of these results are doubtful; see the notes after them.", "substrate": {"formula": "KHgF3", "space_group": "Pm-3m", "lattice_lengths_A": [4.51, 4.51, 4.51], "face": "(110)", "cells_in_the_ending": 1, "outer_planes_before_relaxing": "F, KHgF at 1.6 Å (the cut goes through a plane of F₂, and leaves it partly filled, with F)", "on_the_relaxed_bare_face": "each element's outermost atom lies at a depth of 0.0 Å for F, 1.0 Å for K and 1.1 Å for Hg", "hse06_gap_eV": 2.17, "r2scan_rvv10_gap_without_spin_orbit_coupling_eV": 1.03, "spin_orbit_coupling_included": true, "bare_ionisation_energy_eV": 7.07, "bare_electron_affinity_eV": 4.9}, "film": {"formula": "HfB2", "space_group": "P6/mmm", "lattice_lengths_A": [3.133, 3.133, 3.475], "face": "(10-11)", "cells_in_the_ending": 1, "outer_planes_before_relaxing": "B, Hf at 0.4 Å, B at 0.7 Å, B at 2.1 Å", "on_the_relaxed_bare_face": "each element's outermost atom lies at a depth of 0.0 Å for B and 0.2 Å for Hf", "note": "The lattice lengths are the unstrained crystal's, and the bare levels the strained film's.", "bare_work_function_eV": 4.36}, "fit": "4 cells of HfB₂(10-11) on 2 of KHgF₃(110), with [1-210] along [1-10], in 57.5 Å² and 142 atoms; the film is strained by +2.3% and +1.8% in the plane and −0.2% along its normal", "values": {"electron_barrier_eV": -0.36, "hole_barrier_eV": 2.53, "work_of_separation_J_per_m2": 2.61, "shortest_distance_across_A": 1.98, "interface_dipole_eV": -0.18}, "standard_errors": {"electron_barrier_eV": 0.36, "hole_barrier_eV": 0.36, "interface_dipole_eV": 0.36}, "definitions": {"electron_barrier_eV": "The substrate's conduction edge less the Fermi level.", "hole_barrier_eV": "The Fermi level less the substrate's valence edge.", "work_of_separation_J_per_m2": "The energy to part the interface into two relaxed slabs, with the film still strained.", "shortest_distance_across_A": "The shortest distance between an atom of the substrate and one of the film.", "interface_dipole_eV": "How far joining raises the film's levels against the substrate's, from where a common vacuum level puts them.", "standard_errors": "Rough allowances for tied endings, a field in a slab, charge in r²SCAN's bands or a semimetal's gap on the k-mesh. They aren't statistical, and leave out the method's own error."}, "search": ["the learned potential PET-MAD, with D3's dispersion, relaxed 32 placings, and has a work of separation of 3.16 J/m² for this one", "KHgF₃ ends, before relaxing and in one cell of its face, in F, KHgF at 1.6 Å (the cut goes through a plane of F₂, and leaves it partly filled, with F)", "HfB₂ ends, before relaxing and in one cell of its face, in B, Hf at 0.4 Å, B at 0.7 Å, B at 2.1 Å"], "other_endings": [], "bonding": "shortest distance across 1.98 Å (Hf–F, the film's atom first); contacts within 1.17 times their covalent radii and 0.7 Å of both atoms' shortest: Hf–F 7.0 per nm² at 1.98–1.99 Å, B–Hg 3.5 per nm² at 2.19 Å", "structure": {"cell_A": [[0.0, 6.378, 0.0], [-9.02, 0.0, 0.0], [0.0, 0.0, 48.0]], "symbols": "F K Hg F F F K Hg F F F K Hg F F F K Hg F F F K Hg F F F K Hg F F F K Hg F F F K Hg F F F K Hg F F F K Hg F F F K Hg F F F K Hg F F F K Hg F F F K Hg F F B Hf B B Hf B B Hf B B Hf B B Hf B B Hf B B Hf B B Hf B B Hf B B Hf B B Hf B B Hf B B Hf B B Hf B B Hf B B Hf B B Hf B B Hf B B Hf B B Hf B B Hf B B Hf B B Hf B B Hf B", "substrate_atoms": 70, "positions_from_the_learned_potential_A": [[-2.28, 4.52, 7.06], [-4.53, 5.49, 8.29], [-2.28, 2.75, 8.14], [-4.54, 2.79, 8.84], [-2.28, 0.73, 8.75], [-2.3, 4.4, 9.96], [-4.53, 3.28, 11.41], [-2.27, 0.02, 11.0], [-4.52, 0.14, 11.25], [-2.26, 4.78, 12.66], [-2.26, 1.59, 12.66], [-4.51, 0.0, 14.25], [-2.26, 3.19, 14.25], [-4.51, 3.19, 14.25], [-2.26, 1.59, 15.85], [-2.26, 4.78, 15.85], [-4.51, 3.19, 17.44], [-2.26, 0.0, 17.44], [-4.51, 0.0, 17.44], [-2.26, 4.78, 19.04], [-2.26, 1.59, 19.04], [-4.51, 0.0, 20.63], [-2.26, 3.19, 20.63], [-4.51, 3.19, 20.63], [-2.26, 1.59, 22.23], [-2.26, 4.78, 22.23], [-4.52, 3.1, 23.3], [-2.26, 0.07, 23.82], [-4.54, 0.33, 23.65], [-2.37, 5.49, 25.73], [-3.61, 2.88, 25.68], [-4.36, 0.51, 26.41], [-3.47, 3.67, 27.65], [-5.47, 2.03, 28.05], [-1.19, 0.63, 28.02], [-6.79, 4.52, 7.06], [-0.02, 5.49, 8.29], [-6.79, 2.75, 8.14], [-0.03, 2.79, 8.84], [-6.79, 0.73, 8.75], [-6.81, 4.4, 9.96], [-0.02, 3.28, 11.41], [-6.78, 0.02, 11.0], [-0.01, 0.14, 11.25], [-6.77, 4.78, 12.66], [-6.77, 1.59, 12.66], [0.0, 0.0, 14.25], [-6.77, 3.19, 14.25], [0.0, 3.19, 14.25], [-6.77, 1.59, 15.85], [-6.77, 4.78, 15.85], [0.0, 3.19, 17.44], [-6.77, 0.0, 17.44], [0.0, 0.0, 17.44], [-6.77, 4.78, 19.04], [-6.77, 1.59, 19.04], [0.0, 0.0, 20.63], [-6.77, 3.19, 20.63], [0.0, 3.19, 20.63], [-6.77, 1.59, 22.23], [-6.77, 4.78, 22.23], [-0.02, 3.28, 23.28], [-6.79, 6.37, 23.84], [-0.0, 5.99, 23.65], [-8.18, 3.11, 25.67], [-6.89, 0.57, 25.91], [-8.9, 5.5, 26.37], [-7.98, 2.32, 27.64], [-0.96, 4.0, 28.05], [-5.68, 5.36, 28.03], [-3.16, 3.81, 40.94], [-1.27, 2.21, 40.69], [-3.8, 2.21, 40.48], [-4.97, 2.21, 38.95], [-3.01, 3.81, 38.56], [-1.05, 2.21, 38.26], [-2.19, 2.21, 36.82], [-4.73, 2.21, 36.47], [-2.76, 3.81, 36.12], [-3.9, 3.81, 34.7], [-1.92, 2.22, 34.35], [-4.46, 2.22, 34.0], [-1.09, 3.8, 32.56], [-3.64, 3.81, 32.22], [-1.66, 2.21, 31.85], [-2.82, 2.19, 30.42], [-0.83, 3.86, 30.03], [-3.37, 3.81, 29.81], [-7.67, 5.4, 40.94], [-5.78, 3.81, 40.69], [-8.31, 3.81, 40.48], [-0.46, 3.81, 38.95], [-7.52, 5.4, 38.56], [-5.56, 3.81, 38.26], [-6.7, 3.81, 36.82], [-0.22, 3.81, 36.47], [-7.27, 5.4, 36.12], [-8.41, 5.4, 34.7], [-6.43, 3.8, 34.35], [-8.97, 3.8, 33.99], [-5.6, 5.4, 32.56], [-8.15, 5.4, 32.29], [-6.17, 3.81, 31.85], [-7.33, 3.83, 30.42], [-5.37, 5.43, 29.97], [-7.96, 5.41, 29.95], [-3.16, 0.62, 40.94], [-1.27, 5.4, 40.69], [-3.8, 5.4, 40.48], [-4.97, 5.4, 38.95], [-3.01, 0.62, 38.56], [-1.05, 5.4, 38.26], [-2.19, 5.4, 36.82], [-4.73, 5.4, 36.47], [-2.76, 0.62, 36.12], [-3.9, 0.62, 34.7], [-1.92, 5.4, 34.35], [-4.47, 5.39, 33.99], [-1.09, 0.62, 32.56], [-3.64, 0.62, 32.29], [-1.66, 5.41, 31.87], [-2.82, 5.42, 30.42], [-0.86, 0.6, 29.97], [-3.45, 0.61, 29.95], [-7.67, 2.21, 40.94], [-5.78, 0.62, 40.69], [-8.31, 0.62, 40.48], [-0.46, 0.62, 38.95], [-7.52, 2.21, 38.56], [-5.56, 0.62, 38.26], [-6.7, 0.62, 36.82], [-0.22, 0.62, 36.47], [-7.27, 2.21, 36.12], [-8.41, 2.21, 34.7], [-6.43, 0.62, 34.35], [-8.98, 0.63, 33.99], [-5.6, 2.21, 32.56], [-8.15, 2.21, 32.22], [-6.17, 0.61, 31.87], [-7.33, 0.6, 30.42], [-5.34, 2.17, 30.04], [-7.89, 2.2, 29.81]], "relaxed_positions_A": [[-2.28, 4.52, 7.06], [-4.53, 5.49, 8.29], [-2.28, 2.75, 8.14], [-4.54, 2.79, 8.84], [-2.28, 0.73, 8.75], [-2.3, 4.4, 9.96], [-4.53, 3.28, 11.41], [-2.27, 0.02, 11.0], [-4.52, 0.14, 11.25], [-2.26, 4.78, 12.66], [-2.26, 1.59, 12.66], [-4.51, 0.0, 14.25], [-2.26, 3.19, 14.25], [-4.51, 3.19, 14.25], [-2.26, 1.59, 15.85], [-2.26, 4.78, 15.85], [-4.51, 3.19, 17.44], [-2.26, 0.0, 17.44], [-4.51, 0.0, 17.44], [-2.26, 4.78, 19.04], [-2.26, 1.59, 19.04], [-4.51, 0.0, 20.63], [-2.26, 3.19, 20.63], [-4.51, 3.19, 20.63], [-2.26, 1.59, 22.23], [-2.26, 4.78, 22.23], [-4.51, 3.1, 23.32], [-2.25, 0.07, 23.84], [-4.53, 0.32, 23.61], [-2.38, 5.41, 25.71], [-3.58, 2.83, 25.68], [-4.35, 0.46, 26.41], [-3.46, 3.64, 27.63], [-5.49, 2.03, 27.99], [-1.21, 0.65, 27.99], [-6.79, 4.52, 7.06], [-0.02, 5.49, 8.29], [-6.79, 2.75, 8.14], [-0.03, 2.79, 8.84], [-6.79, 0.73, 8.75], [-6.81, 4.4, 9.96], [-0.02, 3.28, 11.41], [-6.78, 0.02, 11.0], [-0.01, 0.14, 11.25], [-6.77, 4.78, 12.66], [-6.77, 1.59, 12.66], [0.0, 0.0, 14.25], [-6.77, 3.19, 14.25], [0.0, 3.19, 14.25], [-6.77, 1.59, 15.85], [-6.77, 4.78, 15.85], [0.0, 3.19, 17.44], [-6.77, 0.0, 17.44], [0.0, 0.0, 17.44], [-6.77, 4.78, 19.04], [-6.77, 1.59, 19.04], [0.0, 0.0, 20.63], [-6.77, 3.19, 20.63], [0.0, 3.19, 20.63], [-6.77, 1.59, 22.23], [-6.77, 4.78, 22.23], [-0.04, 3.3, 23.3], [-6.78, 6.37, 23.84], [-0.0, 6.01, 23.63], [-8.15, 3.13, 25.66], [-6.89, 0.62, 25.9], [-8.89, 5.53, 26.36], [-7.99, 2.34, 27.63], [-0.97, 4.0, 27.98], [-5.71, 5.33, 28.0], [-3.16, 3.8, 40.95], [-1.27, 2.21, 40.69], [-3.8, 2.21, 40.48], [-4.97, 2.21, 38.96], [-3.01, 3.8, 38.57], [-1.05, 2.21, 38.27], [-2.19, 2.21, 36.82], [-4.73, 2.21, 36.47], [-2.76, 3.8, 36.13], [-3.9, 3.8, 34.7], [-1.91, 2.21, 34.35], [-4.47, 2.22, 34.0], [-1.08, 3.8, 32.54], [-3.63, 3.81, 32.2], [-1.66, 2.21, 31.83], [-2.84, 2.18, 30.44], [-0.81, 3.85, 29.97], [-3.38, 3.81, 29.81], [-7.67, 5.4, 40.95], [-5.78, 3.8, 40.69], [-8.31, 3.8, 40.48], [-0.46, 3.8, 38.96], [-7.52, 5.4, 38.57], [-5.56, 3.8, 38.27], [-6.7, 3.8, 36.82], [-0.22, 3.8, 36.47], [-7.27, 5.4, 36.13], [-8.41, 5.4, 34.7], [-6.42, 3.8, 34.35], [-8.98, 3.8, 34.0], [-5.59, 5.4, 32.55], [-8.13, 5.4, 32.28], [-6.17, 3.8, 31.83], [-7.36, 3.84, 30.44], [-5.37, 5.42, 29.94], [-7.96, 5.41, 29.94], [-3.16, 0.61, 40.95], [-1.27, 5.4, 40.69], [-3.8, 5.4, 40.48], [-4.97, 5.4, 38.96], [-3.01, 0.61, 38.57], [-1.05, 5.4, 38.27], [-2.19, 5.4, 36.82], [-4.73, 5.4, 36.47], [-2.76, 0.61, 36.13], [-3.9, 0.61, 34.7], [-1.91, 5.39, 34.36], [-4.47, 5.39, 34.0], [-1.08, 0.62, 32.55], [-3.62, 0.61, 32.28], [-1.65, 5.4, 31.85], [-2.84, 5.43, 30.44], [-0.86, 0.59, 29.94], [-3.45, 0.6, 29.94], [-7.67, 2.21, 40.95], [-5.78, 0.62, 40.69], [-8.31, 0.61, 40.48], [-0.46, 0.61, 38.96], [-7.52, 2.21, 38.57], [-5.56, 0.61, 38.27], [-6.7, 0.61, 36.82], [-0.22, 0.62, 36.47], [-7.27, 2.21, 36.13], [-8.41, 2.21, 34.7], [-6.42, 0.62, 34.36], [-8.98, 0.62, 34.0], [-5.59, 2.21, 32.54], [-8.14, 2.21, 32.2], [-6.17, 0.61, 31.85], [-7.35, 0.59, 30.44], [-5.33, 2.16, 29.97], [-7.89, 2.2, 29.81]], "largest_force_eV_per_A": 0.021}, "notes_on_the_results": {"warnings": ["KHgF₃'s bare levels, and so the dipole, are those of its partly filled plane, and may be far from a real surface's. So may the line-up, where the crystals hardly bond.", "The Fermi level has reached r²SCAN's own conduction band, whose carriers hold it back, so the barriers are less sure. The edges are read just behind the relaxed atoms.", "A negative barrier's size isn't reliable, since the edges were corrected after the charge had settled, and the k-mesh misses the band's extremum. It means that there is little or no barrier, and that the other is about the gap.", "The joined cell has rearranged, moving an atom of F in KHgF₃ by 2.6 Å, and another search could end elsewhere.", "Alone, the slab of KHgF₃ has rearranged, moving an atom of F by 1.3 Å. Its bare levels are that slab's, and the work is measured against it.", "In the joined cell, through much of the slab of KHgF₃, some distances between neighbours have changed by about 0.5 Å beyond any strain, so it may no longer have the structure that is named."]}, "run_times": ["structure search with the learned potential PET-MAD and D3 (142 atoms): 349 s on 16 vCPUs (AMD EPYC).", "r²SCAN+rVV10 potentials and edges of a bulk crystal in our DFT code (5 atoms): 4 s on 16 vCPUs (AMD EPYC).", "HSE06 band edges of a bulk crystal in our DFT code (5 atoms): 11 s on 16 vCPUs (Intel Xeon).", "r²SCAN+rVV10 relaxation of a slab in our DFT code, 3 runs (70 to 142 atoms): 136 to 1,081 s each on 16 vCPUs (Intel Xeon).", "r²SCAN+rVV10 single point of a slab in our DFT code, 3 runs (70 to 142 atoms): 128 to 909 s each on 16 vCPUs (Intel Xeon)."]}